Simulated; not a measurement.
{"material": "P6₃/mmc PtSb(10-10) on Ibam SiSe₂(010)", "family": "metals on semiconductors and insulators", "design": {"substrate": "SiSe2", "film": "PtSb", "fit": 1}, "method": "One abrupt interface between two stoichiometric slabs in vacuum, at 0 K, with the film strained to the substrate. Indices are on the axes of each space group's standard setting. Each crystal was relaxed beforehand in r²SCAN+rVV10 in VASP. The learned potential PET-MAD ranked its faces and endings, and with D3 chose the arrangement, and but for magnetic metals and some other magnets set the film's thinning and inner displacements and each slab's far face, which DFT holds as they are. r²SCAN+rVV10 in our DFT code (PAW, 480 eV, dipole correction) relaxed up to 6 Å on each side of the interface, and the same atoms of each slab alone, for up to three pairs of endings. The values are those of the pair with the highest work of separation less the cost of its two cuts, which is the potential's less what the bare slabs gain in DFT. Band edges are those of the unstrained bulk crystals in HSE06, plus any spin–orbit shift from r²SCAN in VASP, lined up by the atoms' potentials in each slab's middle, and followed to the interface along any field there.", "check_against_measurements": {"summary": "The barriers were compared with published measurements on 249 pairs, whatever face was measured and with a pair's two barriers related by its measured gap, and were 0.45 eV off for electrons and 0.53 for holes (root mean square), with the largest misses on wide gaps. Their differences between two substrates under one metal beat predicting none, though for electrons only narrowly without the gaps of over 5 eV, but those between two metals on one substrate didn't: they were 0.44 eV off against 0.38, though 70% of those measured at 0.2 eV or more had the right sign. The works were compared with those of 62 pairs, mostly from liquid drops on ceramics or glass and then raised by 28% (the median by which the solid metals' calculated surface energies exceed their liquids' measured surface tensions), and were 0.76 J/m² too high on average, most of all on nitrides, SiC and diamond, and their differences were worse than predicting none (1.04 against 0.54 J/m²). The dipole is unchecked. Where two metals' barriers were calculated to differ by 0.65 eV or more, the measured difference was typically a third of that, so a ranking of metals is the calculation's, and may not hold in real contacts. The 25 electron barriers that were calculated at 0.6 eV or less, with 1.5 eV or more for holes, were 0.5 eV too low on average. About a fifth of the library was added after this comparison: most of its magnets, ordered alloys and semimetals, every crystal of over 24 atoms, and those with Pr, Nd or a noble gas. Eleven electron barriers with those metals, seven of them Cr's, were then 0.77 eV off, or 0.43 without Cr on BN, which was 2.2 eV too low. Three more were stopped unfinished.", "properties": {"electron barrier": {"bar": "missed, with an error in a change of substrate of 0.63 eV, against a bar of 0.40 and 1.31 for predicting no change", "least_change_taken_as_resolved": "0.65 eV"}, "hole barrier": {"bar": "missed, with an error in a change of substrate of 0.80 eV, against a bar of 0.40 and 1.71 for predicting no change", "least_change_taken_as_resolved": "0.8 eV"}}, "failed": {"a barrier's change between two metals on one substrate": "an error of 0.44 eV, against a bar of 0.40 and 0.38 for predicting no change", "work of separation": "an error in a change of 1.04 J/m², against a bar of 0.45 and 0.54 for predicting no change"}}, "known_limit": "Against measurements of liquid metals on crystals with a gap, this method's works of separation did worse than predicting no change. They are those of ideal, clean faces, and can be many times the measured ones, above all on diamond, SiC and nitrides. Our DFT code often warns that a k-mesh, which is shifted off Γ, lacks the crystal's symmetry. For 107 bulk crystals with that warning, the HSE06 gaps were within 0.1 eV of VASP's. Its effect on the slabs is untested.", "warnings": ["Nothing tests how far the two crystals would react in time, or whether this interface could be grown. Other faces, endings or oxygen contents can give very different values."], "substrate": {"formula": "SiSe2", "space_group": "Ibam", "lattice_lengths_A": [6.008, 9.642, 5.851], "face": "(010)", "cells_in_the_ending": 1, "outer_planes_before_relaxing": "Se₂, Si₂ at 1.2 Å, Se₂ at 2.4 Å", "on_the_relaxed_bare_face": "each element's outermost atom lies at a depth of 0.0 Å for Se and 1.2 Å for Si", "hse06_gap_eV": 2.66, "r2scan_rvv10_gap_without_spin_orbit_coupling_eV": 2.04, "spin_orbit_coupling_included": true, "bare_ionisation_energy_eV": 6.22, "bare_electron_affinity_eV": 3.56}, "film": {"formula": "PtSb", "space_group": "P6_3/mmc", "lattice_lengths_A": [4.16, 4.16, 5.52], "face": "(10-10)", "cells_in_the_ending": 1, "outer_planes_before_relaxing": "Sb, Pt₂ at 1.2 Å, Sb at 2.4 Å", "on_the_relaxed_bare_face": "each element's outermost atom lies at a depth of 0.0 Å for Sb and 1.2 Å for Pt", "note": "The lattice lengths are the unstrained crystal's, and the bare levels the strained film's.", "bare_work_function_eV": 4.66}, "fit": "6 cells of PtSb(10-10) on 4 of SiSe₂(010), with [1-210] along [101], in 140.6 Å² and 192 atoms; the film is strained by +2.4% and −0.3% in the plane and −1.0% along its normal", "values": {"electron_barrier_eV": 0.96, "hole_barrier_eV": 1.7, "work_of_separation_J_per_m2": 0.27, "shortest_distance_across_A": 3.56, "interface_dipole_eV": 0.15}, "standard_errors": {}, "definitions": {"electron_barrier_eV": "The substrate's conduction edge less the Fermi level.", "hole_barrier_eV": "The Fermi level less the substrate's valence edge.", "work_of_separation_J_per_m2": "The energy to part the interface into two relaxed slabs, with the film still strained.", "shortest_distance_across_A": "The shortest distance between an atom of the substrate and one of the film.", "interface_dipole_eV": "How far joining raises the film's levels against the substrate's, from where a common vacuum level puts them."}, "search": ["the learned potential PET-MAD, with D3's dispersion, relaxed 32 placings, and has a work of separation of 0.31 J/m² for this one", "SiSe₂ ends, before relaxing and in one cell of its face, in Se₂, Si₂ at 1.2 Å, Se₂ at 2.4 Å", "PtSb ends, before relaxing and in one cell of its face, in Sb, Pt₂ at 1.2 Å, Sb at 2.4 Å"], "other_endings": [], "bonding": "shortest distance across 3.56 Å (Sb–Se, the film's atom first); contacts within 1.17 times their covalent radii and 0.7 Å of both atoms' shortest: none", "structure": {"cell_A": [[5.851, 6.008, 0.0], [-11.702, 12.015, 0.0], [0.0, 0.0, 46.08]], "symbols": "Se Se Si Si Se Se Se Se Si Si Se Se Se Se Si Si Se Se Se Se Si Si Se Se Se Se Si Si Se Se Se Se Si Si Se Se Se Se Si Si Se Se Se Se Si Si Se Se Se Se Si Si Se Se Se Se Si Si Se Se Se Se Si Si Se Se Se Se Si Si Se Se Se Se Si Si Se Se Se Se Si Si Se Se Se Se Si Si Se Se Se Se Si Si Se Se Sb Pt Pt Sb Sb Pt Pt Sb Sb Pt Pt Sb Sb Pt Pt Sb Sb Pt Pt Sb Sb Pt Pt Sb Sb Pt Pt Sb Sb Pt Pt Sb Sb Pt Pt Sb Sb Pt Pt Sb Sb Pt Pt Sb Sb Pt Pt Sb Sb Pt Pt Sb Sb Pt Pt Sb Sb Pt Pt Sb Sb Pt Pt Sb Sb Pt Pt Sb Sb Pt Pt Sb Sb Pt Pt Sb Sb Pt Pt Sb Sb Pt Pt Sb Sb Pt Pt Sb Sb Pt Pt Sb Sb Pt Pt Sb", "substrate_atoms": 96, "positions_from_the_learned_potential_A": [[-5.85, 10.27, 6.85], [-2.93, 7.78, 6.84], [-1.46, 9.02, 8.07], [-4.39, 9.02, 8.07], [-5.85, 7.75, 9.27], [-2.93, 10.29, 9.28], [-2.93, 7.29, 11.74], [-5.85, 10.73, 11.74], [-4.39, 6.01, 12.93], [-1.46, 6.01, 12.93], [-2.93, 10.73, 14.13], [-5.85, 7.29, 14.13], [-5.85, 10.29, 16.56], [-2.93, 7.73, 16.56], [-1.46, 9.01, 17.75], [-4.39, 9.01, 17.75], [-5.85, 7.73, 18.95], [-2.93, 10.29, 18.95], [-2.85, 7.32, 21.64], [-5.75, 10.78, 21.29], [-4.39, 6.09, 22.78], [-1.46, 5.96, 22.83], [-3.01, 11.06, 23.96], [-5.88, 7.46, 23.86], [-5.85, 16.28, 6.85], [-2.93, 13.79, 6.84], [-7.31, 9.02, 8.07], [-4.39, 15.03, 8.07], [-5.85, 13.75, 9.27], [-8.78, 10.29, 9.28], [-2.93, 13.3, 11.74], [-5.85, 16.74, 11.74], [-4.39, 12.02, 12.93], [-1.46, 12.02, 12.93], [-8.78, 10.73, 14.13], [-5.85, 13.3, 14.13], [-5.85, 16.3, 16.56], [-2.93, 13.74, 16.56], [-7.31, 9.01, 17.75], [-4.39, 15.02, 17.75], [-5.85, 13.74, 18.95], [-8.78, 10.29, 18.95], [-2.86, 13.35, 21.31], [-5.88, 16.71, 21.22], [-4.39, 12.16, 22.5], [-1.47, 12.15, 22.67], [-8.69, 10.67, 23.54], [-5.96, 13.46, 23.54], [-0.0, 4.27, 6.85], [-8.78, 13.79, 6.84], [-7.31, 15.03, 8.07], [1.46, 3.01, 8.07], [-0.0, 1.74, 9.27], [2.92, 4.28, 9.28], [-8.78, 13.3, 11.74], [-0.0, 4.73, 11.74], [-10.24, 12.02, 12.93], [-7.31, 12.02, 12.93], [2.93, 4.73, 14.13], [-0.0, 1.28, 14.13], [-0.0, 4.29, 16.56], [-8.78, 13.74, 16.56], [-7.31, 15.02, 17.75], [1.46, 3.0, 17.75], [0.0, 1.72, 18.95], [2.93, 4.29, 18.95], [-8.85, 13.28, 21.2], [-0.08, 4.66, 21.57], [-10.23, 11.93, 22.42], [-7.32, 12.05, 22.35], [3.0, 4.5, 23.73], [0.05, 1.04, 23.81], [-0.0, 10.27, 6.85], [2.92, 7.78, 6.84], [-1.46, 3.01, 8.07], [1.46, 9.02, 8.07], [-0.0, 7.75, 9.27], [-2.93, 4.28, 9.28], [2.93, 7.29, 11.74], [0.0, 10.73, 11.74], [1.46, 6.01, 12.93], [4.39, 6.01, 12.93], [-2.93, 4.73, 14.13], [-0.0, 7.29, 14.13], [0.0, 10.29, 16.56], [2.93, 7.73, 16.56], [-1.46, 3.0, 17.75], [1.46, 9.01, 17.75], [0.0, 7.73, 18.95], [-2.93, 4.29, 18.95], [2.87, 7.23, 21.54], [0.02, 10.78, 21.61], [1.47, 5.86, 22.72], [4.4, 5.88, 22.55], [-3.0, 4.81, 24.08], [0.09, 7.07, 24.1], [-2.77, 4.36, 39.24], [-2.26, 6.86, 38.04], [-0.35, 4.85, 38.04], [2.11, 5.36, 37.04], [-1.31, 5.86, 35.73], [-0.82, 8.37, 34.59], [1.14, 6.36, 34.6], [0.64, 3.86, 33.43], [-2.77, 4.36, 32.22], [-2.28, 6.86, 31.06], [-0.34, 4.86, 31.06], [2.1, 5.36, 29.93], [-1.31, 5.86, 28.63], [-3.76, 5.35, 27.6], [-1.76, 3.36, 27.63], [0.63, 3.86, 26.44], [-10.57, 12.37, 39.24], [1.64, 2.85, 38.04], [-8.15, 12.86, 38.04], [-5.69, 13.37, 37.04], [-9.11, 13.87, 35.73], [3.08, 4.36, 34.59], [-6.67, 14.37, 34.6], [-7.16, 11.87, 33.43], [-10.57, 12.37, 32.22], [1.62, 2.86, 31.05], [-8.14, 12.88, 31.06], [-5.7, 13.37, 29.94], [-9.11, 13.88, 28.61], [0.13, 1.34, 27.61], [-9.58, 11.36, 27.64], [-7.14, 11.85, 26.48], [-6.67, 8.36, 39.24], [-6.16, 10.86, 38.04], [-4.25, 8.86, 38.04], [-1.79, 9.36, 37.04], [-5.21, 9.87, 35.73], [-4.72, 12.37, 34.59], [-2.76, 10.37, 34.6], [-3.26, 7.87, 33.43], [-6.67, 8.37, 32.22], [-6.18, 10.87, 31.07], [-4.24, 8.87, 31.05], [-1.79, 9.37, 29.94], [-5.2, 9.86, 28.62], [-7.67, 9.35, 27.63], [-5.67, 7.36, 27.61], [-3.25, 7.88, 26.44], [0.16, 7.36, 39.24], [0.67, 9.86, 38.04], [2.58, 7.86, 38.04], [-0.82, 2.36, 37.04], [1.62, 8.86, 35.73], [-3.75, 5.36, 34.59], [-1.79, 3.36, 34.6], [3.57, 6.86, 33.43], [0.16, 7.37, 32.22], [0.65, 9.87, 31.06], [2.59, 7.87, 31.06], [-0.82, 2.35, 29.94], [1.62, 8.87, 28.62], [-0.85, 8.36, 27.63], [1.14, 6.36, 27.62], [3.54, 6.9, 26.44], [-7.64, 15.37, 39.24], [4.57, 5.86, 38.04], [-5.22, 15.87, 38.04], [-8.62, 10.37, 37.04], [-6.18, 16.88, 35.73], [0.15, 1.36, 34.59], [-9.59, 11.37, 34.6], [-4.23, 14.88, 33.43], [-7.65, 15.38, 32.22], [4.55, 5.86, 31.05], [-5.21, 15.88, 31.06], [-8.62, 10.37, 29.94], [-6.19, 16.88, 28.62], [3.06, 4.36, 27.62], [-6.64, 14.38, 27.63], [-4.23, 14.86, 26.45], [-3.74, 11.36, 39.24], [-3.23, 13.87, 38.04], [-1.32, 11.86, 38.04], [-4.72, 6.36, 37.04], [-2.28, 12.87, 35.73], [-7.65, 9.37, 34.59], [-5.69, 7.36, 34.6], [-0.33, 10.87, 33.43], [-3.74, 11.37, 32.22], [-3.25, 13.87, 31.06], [-1.31, 11.87, 31.06], [-4.72, 6.36, 29.93], [-2.26, 12.86, 28.62], [-4.73, 12.37, 27.64], [-2.75, 10.37, 27.62], [-0.32, 10.83, 26.44]], "relaxed_positions_A": [[-5.85, 10.27, 6.85], [-2.93, 7.78, 6.84], [-1.46, 9.02, 8.07], [-4.39, 9.02, 8.07], [-5.85, 7.75, 9.27], [-2.93, 10.29, 9.28], [-2.93, 7.29, 11.74], [-5.85, 10.73, 11.74], [-4.39, 6.01, 12.93], [-1.46, 6.01, 12.93], [-2.93, 10.73, 14.13], [-5.85, 7.29, 14.13], [-5.85, 10.29, 16.56], [-2.93, 7.73, 16.56], [-1.46, 9.01, 17.75], [-4.39, 9.01, 17.75], [-5.85, 7.73, 18.95], [-2.93, 10.29, 18.95], [-2.86, 7.32, 21.55], [-5.76, 10.77, 21.25], [-4.39, 6.08, 22.71], [-1.46, 5.98, 22.75], [-3.0, 11.01, 23.88], [-5.87, 7.45, 23.79], [-5.85, 16.28, 6.85], [-2.93, 13.79, 6.84], [-7.31, 9.02, 8.07], [-4.39, 15.03, 8.07], [-5.85, 13.75, 9.27], [-8.78, 10.29, 9.28], [-2.93, 13.3, 11.74], [-5.85, 16.74, 11.74], [-4.39, 12.02, 12.93], [-1.46, 12.02, 12.93], [-8.78, 10.73, 14.13], [-5.85, 13.3, 14.13], [-5.85, 16.3, 16.56], [-2.93, 13.74, 16.56], [-7.31, 9.01, 17.75], [-4.39, 15.02, 17.75], [-5.85, 13.74, 18.95], [-8.78, 10.29, 18.95], [-2.87, 13.36, 21.28], [-5.87, 16.7, 21.2], [-4.39, 12.14, 22.47], [-1.47, 12.14, 22.61], [-8.71, 10.68, 23.53], [-5.94, 13.44, 23.52], [-0.0, 4.27, 6.85], [-8.78, 13.79, 6.84], [-7.31, 15.03, 8.07], [1.46, 3.01, 8.07], [-0.0, 1.74, 9.27], [2.92, 4.28, 9.28], [-8.78, 13.3, 11.74], [0.0, 4.73, 11.74], [-10.24, 12.02, 12.93], [-7.31, 12.02, 12.93], [2.93, 4.73, 14.13], [0.0, 1.28, 14.13], [0.0, 4.29, 16.56], [-8.78, 13.74, 16.56], [-7.31, 15.02, 17.75], [1.46, 3.0, 17.75], [0.0, 1.72, 18.95], [2.93, 4.29, 18.95], [-8.84, 13.28, 21.18], [-0.07, 4.67, 21.49], [-10.24, 11.94, 22.4], [-7.31, 12.04, 22.34], [2.99, 4.53, 23.68], [0.04, 1.09, 23.75], [-0.0, 10.27, 6.85], [2.92, 7.78, 6.84], [-1.46, 3.01, 8.07], [1.46, 9.02, 8.07], [-0.0, 7.75, 9.27], [-2.93, 4.28, 9.28], [2.93, 7.29, 11.74], [0.0, 10.73, 11.74], [1.46, 6.01, 12.93], [4.39, 6.01, 12.93], [-2.93, 4.73, 14.13], [0.0, 7.29, 14.13], [0.0, 10.29, 16.56], [2.93, 7.73, 16.56], [-1.46, 3.0, 17.75], [1.46, 9.01, 17.75], [0.0, 7.73, 18.95], [-2.93, 4.29, 18.95], [2.87, 7.24, 21.46], [0.01, 10.77, 21.53], [1.46, 5.89, 22.65], [4.4, 5.9, 22.51], [-2.99, 4.79, 23.98], [0.08, 7.11, 24.01], [-2.76, 4.35, 39.28], [-2.26, 6.85, 38.08], [-0.35, 4.85, 38.08], [2.11, 5.35, 37.08], [-1.3, 5.86, 35.77], [-0.82, 8.36, 34.64], [1.14, 6.36, 34.64], [0.65, 3.86, 33.48], [-2.77, 4.36, 32.26], [-2.27, 6.86, 31.09], [-0.34, 4.86, 31.09], [2.11, 5.36, 29.98], [-1.31, 5.86, 28.63], [-3.76, 5.35, 27.64], [-1.78, 3.36, 27.65], [0.63, 3.85, 26.48], [-10.57, 12.36, 39.28], [1.64, 2.85, 38.08], [-8.15, 12.86, 38.08], [-5.69, 13.36, 37.08], [-9.11, 13.87, 35.77], [3.08, 4.36, 34.64], [-6.66, 14.37, 34.64], [-7.16, 11.87, 33.48], [-10.57, 12.37, 32.26], [1.63, 2.86, 31.08], [-8.14, 12.87, 31.1], [-5.69, 13.37, 29.98], [-9.11, 13.87, 28.63], [0.14, 1.35, 27.66], [-9.59, 11.37, 27.66], [-7.15, 11.86, 26.51], [-6.67, 8.36, 39.28], [-6.16, 10.86, 38.08], [-4.25, 8.85, 38.08], [-1.79, 9.36, 37.08], [-5.21, 9.86, 35.77], [-4.72, 12.37, 34.64], [-2.76, 10.36, 34.64], [-3.26, 7.86, 33.48], [-6.67, 8.36, 32.26], [-6.17, 10.86, 31.1], [-4.25, 8.86, 31.08], [-1.79, 9.36, 29.98], [-5.21, 9.86, 28.62], [-7.66, 9.35, 27.65], [-5.67, 7.36, 27.65], [-3.25, 7.88, 26.48], [0.16, 7.35, 39.28], [0.67, 9.86, 38.08], [2.58, 7.85, 38.08], [-0.82, 2.35, 37.08], [1.62, 8.86, 35.77], [-3.75, 5.36, 34.64], [-1.79, 3.35, 34.64], [3.57, 6.86, 33.48], [0.16, 7.36, 32.26], [0.66, 9.86, 31.09], [2.58, 7.86, 31.1], [-0.82, 2.36, 29.98], [1.62, 8.86, 28.63], [-0.83, 8.35, 27.65], [1.14, 6.36, 27.65], [3.54, 6.9, 26.5], [-7.64, 15.36, 39.28], [4.57, 5.85, 38.08], [-5.22, 15.86, 38.08], [-8.62, 10.36, 37.08], [-6.18, 16.87, 35.77], [0.15, 1.35, 34.64], [-9.59, 11.36, 34.64], [-4.23, 14.87, 33.48], [-7.64, 15.37, 32.26], [4.55, 5.86, 31.09], [-5.22, 15.87, 31.09], [-8.62, 10.36, 29.98], [-6.19, 16.87, 28.63], [3.06, 4.36, 27.65], [-6.65, 14.38, 27.66], [-4.23, 14.86, 26.48], [-3.74, 11.36, 39.28], [-3.23, 13.86, 38.08], [-1.32, 11.86, 38.08], [-4.72, 6.35, 37.08], [-2.28, 12.86, 35.77], [-7.65, 9.36, 34.64], [-5.69, 7.36, 34.64], [-0.33, 10.86, 33.48], [-3.74, 11.36, 32.26], [-3.24, 13.86, 31.09], [-1.31, 11.86, 31.09], [-4.72, 6.36, 29.98], [-2.27, 12.86, 28.63], [-4.72, 12.36, 27.66], [-2.75, 10.37, 27.66], [-0.31, 10.82, 26.48]], "largest_force_eV_per_A": 0.019}, "run_times": ["structure search with the learned potential PET-MAD and D3 (192 atoms): 401 s on 16 vCPUs (AMD EPYC).", "r²SCAN+rVV10 potentials and edges of a bulk crystal in our DFT code (6 atoms): 6 s on 16 vCPUs (AMD EPYC).", "HSE06 band edges of a bulk crystal in our DFT code (6 atoms): 11 s on 16 vCPUs (AMD EPYC).", "r²SCAN+rVV10 relaxation of a slab in our DFT code, 3 runs (96 to 192 atoms): 53 to 799 s each on 16 vCPUs (AMD EPYC).", "r²SCAN+rVV10 single point of a slab in our DFT code, 3 runs (96 to 192 atoms): 133 to 458 s each on 16 vCPUs (AMD EPYC)."]}